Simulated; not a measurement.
{"formula": "PaTiO4", "space_group": "P2/c", "property": "magnetic ground state among collinear orders", "method": {"name": "r²SCAN", "program": "dft", "known_error": "On insulators without a U in our tests, it told rightly whether a magnet has a net moment or is an antiferromagnet in 124 of 135, missed measured ordered moments by 0.4 μB on average, and gave an order to 9 of 22 that really have none. Its competing phases and elements may have used any of our builds. Put on one zero, their energies agreed within 0.13 meV per atom in nine of ten, but about one magnetic run in fifty ended in another state."}, "notes": ["The moments are spins alone, and a site's is that within a sphere whose radius is about 0.4 of its atom's shortest bond.", "The values with spin–orbit coupling rest on a further run, with no atom moved and the spins started along c. All the others leave it out.", "Few compounds of Pa have been made, so a missing competing phase is likelier than usual."], "caution": "Some of these results are doubtful; see the notes after them.", "structure": {"cell": {"a": 5.083, "b": 5.391, "c": 5.294, "beta": 97.98}, "sites": [["Pa", "2e", 0, 0.2372, 0.25], ["Ti", "2f", 0.5, 0.6857, 0.25], ["O", "4g", 0.2383, 0.0749, 0.5997], ["O", "4g", 0.2561, 0.4415, 0.9889]], "relaxed_in": "r²SCAN", "starting_structure": "a guess, made by putting other elements into another crystal's structure, and relaxing or resizing it with learned potentials"}, "values": {"magnetic_order": "antiferromagnetic", "kind_of_order_is_decided_in_this_method": true, "net_moment_μB_per_formula_unit": 0.0, "site_moments_μB": {"Ti": [0.46, -0.46]}, "with_spin_orbit": {"sizes_of_spin_moments_μB": {"Ti": 0.46}}, "without_it_on_the_same_k_points": {"sizes_of_spin_moments_μB": {"Ti": 0.46}}, "list_of_orders": [{"order": "the ground state's order (spins opposed in none of the Ti–Ti pairs at 3.32 Å, none at 4.31 Å, all at 5.09 Å and none at 5.39 Å)", "energy_meV_per_magnetic_atom": -6.1}, {"order": "spins opposed in none of the Ti–Ti pairs at 3.32 Å, all at 4.31 Å, all at 5.09 Å and all at 5.39 Å", "energy_meV_per_magnetic_atom": -2.3}, {"order": "spins opposed in half of the Ti–Ti pairs at 3.32 Å, half at 4.31 Å, all at 5.09 Å and none at 5.39 Å (0.1 μB on Pa)", "energy_meV_per_magnetic_atom": -1.1}, {"order": "spins opposed in half of the Ti–Ti pairs at 3.32 Å, half at 4.31 Å, all at 5.09 Å and all at 5.39 Å (0.1 μB on Pa)", "energy_meV_per_magnetic_atom": -0.1}, {"order": "parallel spins (0.3 μB on Pa)", "energy_meV_per_magnetic_atom": 0}, {"order": "spins opposed in all of the Ti–Ti pairs at 3.32 Å, all at 4.31 Å, none at 5.09 Å and none at 5.39 Å", "energy_meV_per_magnetic_atom": 2.6}]}, "ground_state": {"method": "r²SCAN", "program": "dft", "energy_above_hull_meV_per_atom": 0}, "notes_on_the_results": {"notes": ["By their coarse meshes of k-points, the list's energies can be several meV off.", "Spins are parallel out to 4.30 Å, and opposed in all of the Ti–Ti pairs at 5.08 Å and in none at 5.29 Å. The spins form alternating (100) layers, 5.0 Å apart.", "This is the lowest state found from 26 collinear starts. The list's distances and energies, per Ti, are from rougher runs with fewer k-points, on the structure relaxed from parallel spins. With the two compared states relaxed and with the full k-points, this state lies 6.8 meV per Ti below parallel spins. The list leaves out further states, from +4.0 up. In the list, the state at 0 is a metal.", "Without a U, the gap in r²SCAN of a compound with moments on an open d shell can be several times too narrow."]}}